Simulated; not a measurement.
{"material": "amorphous Ge₁₉Si₁₂Te₃₅.₂Se₃₃.₈", "family": "chalcogenide glasses", "design": {"Ge": 19, "As": 0, "Sb": 0, "Si": 12, "Ga": 0, "chalcogens": {"Te": 51, "Se": 49}}, "nominal_atomic_percent": {"Ge": 19, "Si": 12, "Te": 35.19, "Se": 33.81}, "method": "One small cell of this glass, which a learned potential quenched from the melt. r²SCAN-D3 in the DFT code relaxed the atoms without spin, in a cell whose volume the potential had set, and HSE06 was run on the result. A gap lies between a cell's highest filled and lowest empty levels at Γ. The gap without tail states leaves about four orbitals per hundred atoms out of each band. The formation energy is from the elements' crystals, with no correction. The quench is many orders of magnitude faster than any real melt's, and the glass has no hydrogen or pores, so a deposited film may be denser or lighter. This composition may crystallise or unmix when it is really melted. In tests r²SCAN-D3 lowered the potential's resting cells by 20 to 75 meV/atom, so the potential's structures are approximate.", "check_against_measurements": "None of these values has been checked against measurements.", "atoms_in_the_cell": {"Ge": 15, "Se": 27, "Si": 10, "Te": 28}, "shows_crystalline_order": false, "formation_energy_ev_per_atom": -0.127, "r2scan_gap_ev": 0.678, "r2scan_gap_without_tail_states_ev": 1.238, "hse06_gap_ev": 1.042, "hse06_gap_without_tail_states_ev": 1.685, "relaxation": {"converged": true, "steps": 18, "energy_change_ev": -2.087, "largest_force_left_ev_per_angstrom": 0.045}, "structure_from_the_learned_potential": {"cubic_cell_side_angstrom": 13.938, "positions_angstrom": {"Ge": [[5.136, 8.85, 5.264], [2.249, 9.605, 4.201], [9.729, 2.961, 1.651], [7.437, 4.287, 1.522], [12.981, 0.691, 3.062], [12.05, 10.888, 11.13], [4.692, 8.54, 1.617], [2.925, 4.915, 1.175], [6.876, 5.294, 10.24], [3.696, 1.688, 7.743], [0.381, 5.755, 12.061], [13.122, 11.041, 3.021], [12.614, 2.18, 13.091], [4.953, 2.23, 9.868], [11.079, 2.798, 5.71]], "Se": [[10.72, 2.048, 7.995], [1.127, 9.949, 2.16], [4.658, 13.495, 7.17], [12.71, 12.779, 1.466], [8.266, 0.045, 9.994], [5.965, 11.898, 11.851], [3.569, 9.518, 13.575], [11.302, 9.737, 9.162], [4.63, 4.561, 10.292], [13.498, 2.985, 5.539], [1.385, 1.182, 8.328], [7.069, 2.518, 7.259], [1.98, 4.266, 13.002], [5.034, 9.061, 7.629], [4.306, 10.823, 4.211], [9.886, 6.907, 11.092], [7.418, 6.146, 8.06], [1.608, 6.888, 10.326], [6.752, 1.445, 13.129], [7.54, 9.686, 9.935], [6.753, 9.878, 1.047], [5.991, 0.748, 3.974], [8.504, 3.603, 10.683], [6.712, 4.422, 3.878], [0.977, 10.139, 6.149], [4.445, 12.974, 0.901], [8.36, 13.279, 6.445]], "Si": [[0.026, 11.899, 5.098], [5.142, 13.78, 12.823], [5.194, 11.055, 13.824], [7.126, 1.818, 10.881], [9.652, 9.091, 10.575], [5.066, 2.855, 3.97], [6.434, 0.558, 6.197], [7.182, 8.417, 8.081], [8.681, 1.021, 7.956], [0.298, 0.971, 6.346]], "Te": [[0.253, 9.861, 12.196], [12.203, 13.378, 10.383], [0.047, 0.101, 12.289], [3.634, 2.517, 1.932], [9.431, 11.18, 2.091], [12.196, 6.658, 5.602], [10.205, 1.274, 3.698], [13.749, 2.741, 1.451], [3.117, 7.141, 4.582], [1.155, 5.938, 2.75], [1.198, 5.413, 8.313], [11.134, 9.334, 3.027], [7.497, 6.898, 12.188], [11.371, 5.037, 1.492], [7.411, 8.0, 4.385], [12.506, 4.051, 11.256], [9.027, 6.528, 1.486], [12.441, 5.889, 8.247], [12.408, 13.147, 6.59], [9.997, 10.482, 12.681], [13.222, 7.633, 13.515], [3.338, 0.952, 11.5], [5.16, 6.086, 0.452], [8.798, 9.288, 6.35], [3.55, 3.556, 5.875], [10.18, 1.417, 13.534], [9.957, 5.122, 5.271], [1.663, 13.762, 4.476]]}}, "structure_relaxed_by_dft": {"cubic_cell_side_angstrom": 13.938, "positions_angstrom": {"Ge": [[5.077, 8.841, 5.585], [2.34, 9.473, 4.005], [9.526, 3.07, 1.465], [7.428, 4.663, 1.739], [12.578, 0.559, 3.154], [12.395, 10.805, 11.084], [5.407, 8.778, 2.217], [2.973, 4.871, 1.066], [6.714, 5.491, 10.173], [3.611, 1.689, 7.63], [0.34, 5.876, 12.177], [13.08, 11.027, 3.011], [12.521, 2.075, 13.146], [4.741, 2.341, 9.795], [10.88, 2.795, 5.512]], "Se": [[10.645, 1.723, 7.686], [1.103, 9.977, 2.061], [4.549, 13.476, 7.185], [12.419, 12.68, 1.498], [8.168, 0.112, 9.846], [5.909, 12.01, 11.77], [4.19, 9.388, 0.074], [11.588, 9.426, 9.287], [4.489, 4.643, 10.351], [13.283, 2.878, 5.285], [1.258, 1.373, 8.135], [7.022, 2.382, 6.943], [1.892, 4.238, 12.985], [5.359, 9.903, 7.707], [4.443, 10.687, 3.929], [9.901, 6.892, 11.153], [6.997, 6.47, 8.015], [1.365, 7.079, 10.386], [6.633, 1.691, 12.817], [7.765, 9.827, 10.114], [7.28, 10.173, 0.998], [5.854, 0.578, 3.793], [8.317, 3.702, 10.043], [6.522, 4.378, 3.953], [1.193, 10.079, 6.016], [4.538, 13.138, 0.795], [8.142, 13.034, 6.313]], "Si": [[0.152, 11.827, 5.028], [5.067, 0.018, 12.652], [5.45, 11.234, 13.853], [7.014, 1.948, 10.557], [9.836, 9.117, 10.725], [4.984, 2.7, 3.752], [6.296, 0.402, 6.018], [7.263, 8.748, 8.189], [8.55, 0.864, 7.713], [0.195, 0.913, 6.145]], "Te": [[0.481, 9.852, 12.451], [13.268, 13.048, 10.109], [13.874, 13.827, 12.672], [3.62, 2.421, 1.668], [8.928, 11.416, 2.716], [12.405, 6.427, 5.89], [9.802, 1.366, 3.537], [13.453, 2.62, 1.554], [3.163, 7.037, 4.497], [1.238, 5.872, 2.676], [1.369, 5.08, 8.806], [10.883, 9.597, 3.352], [7.631, 6.67, 12.318], [11.384, 4.91, 1.753], [7.461, 8.065, 4.723], [12.355, 4.18, 11.53], [9.038, 6.681, 1.702], [12.622, 5.125, 8.411], [12.428, 12.974, 6.521], [10.311, 10.73, 12.612], [13.142, 7.731, 13.597], [3.151, 0.945, 11.326], [5.385, 5.854, 0.481], [9.087, 9.299, 6.57], [3.321, 3.288, 5.577], [9.998, 1.465, 13.379], [9.979, 5.237, 5.718], [1.646, 13.777, 4.361]]}}, "run_times": ["a learned potential's quench at 0.5 K/ps in LAMMPS, 4 melts to a run, 4 runs (399 to 401 atoms): 6,802 to 7,122 s each on 4 vCPUs (AMD EPYC).", "a learned potential's quench of 6 small cells in LAMMPS (80 atoms): 249 s on 4 vCPUs (AMD EPYC).", "r²SCAN-D3 relaxation, 6 runs (77 to 80 atoms): 141 to 576 s each on 16 vCPUs (AMD EPYC).", "r²SCAN-D3 single point, 6 runs (77 to 80 atoms): 11 to 43 s each on 16 vCPUs (AMD EPYC, Intel Xeon).", "HSE06 single point, 6 runs (77 to 80 atoms): 36 to 48 s each on 16 vCPUs (AMD EPYC)."]}